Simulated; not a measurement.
{"formula": "Rb2Nb(IO3)6", "space_group": "R-3", "property": "magnetic ground state among collinear orders", "method": {"name": "r²SCAN", "program": "dft", "known_error": "On insulators without a U in our tests, it told rightly whether a magnet has a net moment or is an antiferromagnet in 124 of 135, missed measured ordered moments by 0.4 μB on average, and gave an order to 9 of 22 that really have none. Its competing phases and elements may have used any of our builds. Put on one zero, their energies agreed within 0.13 meV per atom in nine of ten, but about one magnetic run in fifty ended in another state."}, "notes": ["The moments are spins alone, and a site's is that within a sphere whose radius is about 0.4 of its atom's shortest bond. That holds only a third to three quarters of a 4d or 5d ion's spin.", "The values with spin–orbit coupling rest on a further run, with no atom moved and the spins started along c. All the others leave it out."], "caution": "Some of these results are doubtful; see the notes after them.", "structure": {"cell": {"a": 11.596, "c": 11.504}, "sites": [["Rb", "6c", 0, 0, 0.3323], ["Nb", "3a", 0, 0, 0], ["I", "18f", 0.0154, 0.3949, 0.7778], ["O", "18f", 0.0425, 0.5764, 0.3596], ["O", "18f", 0.0649, 0.5473, 0.1229], ["O", "18f", 0.0421, 0.1542, 0.1089]], "relaxed_in": "r²SCAN", "starting_structure": "a guess, made by putting other elements into another crystal's structure, and relaxing or resizing it with learned potentials"}, "values": {"magnetic_order": "ferromagnetic", "kind_of_order_is_decided_in_this_method": false, "net_moment_μB_per_formula_unit": 1.0, "magnetisation_T": 0.026, "site_moments_μB": {"Nb": 0.41}, "with_spin_orbit": {"sizes_of_spin_moments_μB": {"Nb": 0.41}, "net_spin_moment_μB_per_formula_unit": 0.99}, "without_it_on_the_same_k_points": {"sizes_of_spin_moments_μB": {"Nb": 0.41}, "net_spin_moment_μB_per_formula_unit": 1.0}, "list_of_orders_from_another_structure_or_filling": [{"order": "parallel spins", "energy_meV_per_magnetic_atom": 0}, {"order": "spins opposed in none of the Nb–Nb pairs at 7.68 Å and half at 7.73 Å", "energy_meV_per_magnetic_atom": 0.0}, {"order": "spins opposed in all of the Nb–Nb pairs at 7.68 Å and none at 7.73 Å", "energy_meV_per_magnetic_atom": 0.2}, {"order": "spins opposed in all of the Nb–Nb pairs at 7.68 Å and all at 7.73 Å", "energy_meV_per_magnetic_atom": 0.6}]}, "ground_state": {"method": "r²SCAN", "program": "dft", "energy_above_hull_meV_per_atom": 22}, "notes_on_the_results": {"notes": ["By their coarse meshes of k-points, the list's energies can be several meV off.", "The runs in the list of orders had another structure, spin state or filling of the orbitals than the ground state, so their energies don't measure the coupling of its spins.", "The magnetic order is undecided, since the lowest states are too close to rank with confidence. One of them has opposed spins and no net moment, and the values are for another. The spins lie 7.7 Å or more apart and hardly couple, so they would be paramagnetic at all but the lowest temperatures.", "This is the lowest state found from 13 collinear starts. The list's distances and energies, per Nb, are from rougher runs with fewer k-points, on one structure close to the final one. With the two compared states relaxed and with the full k-points, the best other state lies within 0.1 meV per Nb of it. In the rougher runs, an opposed order at +0.6 meV per Nb has a gap in r²SCAN that is 0.10 eV wider than parallel spins'.", "Parallel spins gain 58 meV per Nb on leaving the crystal's symmetry, under which the electrons share a degenerate level's orbitals equally. That comes from filling some of those orbitals rather than others, together with the distortion, and mostly from the filling if the atoms hardly move.", "A distortion to a lower symmetry strains the crystal by up to 0.7% and shifts atoms by up to 0.05 Å, which is averaged out in the structure that is given. Before that averaging, Nb has 6 O (2 at 2.00, 2 at 2.04 and 2 at 2.06 Å).", "Without a U, the gap in r²SCAN of a compound with moments on an open d shell can be several times too narrow."]}}